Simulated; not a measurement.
{"formula": "LaAg4Al", "space_group": "Cmmm", "property": "plasma frequency and Fermi velocity", "method": {"name": "r²SCAN", "program": "The DFT code and BoltzTraP2 26.3.1", "known_error": "In our tests on 28 metals, its plasma frequencies missed the measured ones by 13% in the median and were mostly too high, most of all in the magnets Fe and FeSn, at 1.7 and 2.6 times the measured."}, "notes": ["BoltzTraP2 interpolated the bands from 722 irreducible k-points. The sums over the Fermi surface are at 300 K, without spin–orbit coupling. The plasma frequency is Drude's, unscreened. All electrons are taken to have one mean free path λ, which isn't calculated. Correlations that make electrons heavier are left out."], "structure": {"cell": {"a": 5.729, "b": 9.381, "c": 4.61}, "sites": [["La", "2a", 0, 0, 0], ["Ag", "4f", 0.25, 0.25, 0.5], ["Ag", "4i", 0, 0.3429, 0], ["Al", "2c", 0.5, 0, 0.5]], "relaxed_in": "r²SCAN", "starting_structure": "a guess, made by putting other elements into another crystal's structure, and relaxing or resizing it with learned potentials"}, "values": {"plasma_frequency_eV": 4.79, "rms_fermi_velocity_1e5_m_per_s": 6.38, "resistivity_times_mean_free_path_1e-16_ohm_m2": 14.4, "lowest_plasma_frequency_eV": 4.11, "highest_plasma_frequency_eV": 5.22, "resistivity_times_mean_free_path_along_best_axis_1e-16_ohm_m2": 12.1, "resistivity_times_mean_free_path_along_worst_axis_1e-16_ohm_m2": 19.0}, "ground_state": {"method": "r²SCAN", "program": "dft", "energy_above_hull_meV_per_atom": 7, "magnetic_order": "none"}, "notes_on_the_results": {"notes": ["The plasma frequency is 5.22 eV along b, 4.97 along c and 4.11 along a, with a root mean square of 4.79. On their own k-mesh, these sums have 0.45 states per eV and atom at the Fermi level.", "The resistivity times λ is 12.1 × 10⁻¹⁶ Ω m² along b, 13.8 along c and 19.0 along a, with a harmonic mean of 14.4."]}, "run_times": {"this_property": ["r²SCAN single point with band energies (6 atoms, 360 k-points, bands at 112 k-points): 15 s on 4 vCPUs (AMD EPYC).", "r²SCAN single point with band energies, 4 runs (6 atoms, 360 k-points): from 10 s (bands at 320 k-points) to 17 s (bands at 722 k-points) on 16 vCPUs (AMD EPYC), summing to 50 s.", "BoltzTraP2, band interpolation and Boltzmann transport, 3 runs (6 atoms, 4 bands): from 10 s (112 irreducible k-points) to 12 s (722 irreducible k-points) on 4 vCPUs (AMD EPYC), summing to 33 s.", "Together these used 17 vCPU-minutes."]}}